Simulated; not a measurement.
{"formula": "AgBe4SbO7", "space_group": "P6_3mc", "property": "band gap", "method": {"name": "HSE06, without phonons or spin–orbit coupling, but for the values that name the coupling", "program": "dft", "known_error": "In our tests on crystals other than halides to which it gave 4 to 6 eV, HSE06 missed 14 measured band gaps by 0.4 eV on average, nearly always too narrow, and 28 edges of absorption by as much, either way."}, "notes": ["The change that spin–orbit coupling makes to the gap is from HSE06 made self-consistent with it."], "values": {"band_gap_eV": 4.26, "gap_type": "indirect", "valence_top_at": "L", "conduction_bottom_at": "Γ", "least_direct_gap_eV": 4.29, "least_direct_gap_at": "Γ", "band_gap_with_spin_orbit_eV": 4.18, "least_direct_gap_with_spin_orbit_eV": 4.21}, "structure": {"cell": {"a": 5.456, "c": 8.892}, "sites": [["Ag", "2b", "1/3", "2/3", 0], ["Be", "2a", 0, 0, 0.0639], ["Be", "6c", 0.1656, 0.8344, 0.3116], ["Sb", "2b", "1/3", "2/3", 0.6247], ["O", "2a", 0, 0, 0.2496], ["O", "6c", 0.1615, 0.8385, 0.4964], ["O", "6c", 0.4954, 0.5046, 0.2535]], "relaxed_in": "r²SCAN", "starting_structure": "a guess, made by putting other elements into another crystal's structure, and relaxing or resizing it with learned potentials"}, "ground_state": {"method": "r²SCAN", "program": "dft", "energy_above_hull_meV_per_atom": 0, "band_gap_eV": 3.03, "band_gap_with_spin_orbit_eV": 2.93, "magnetic_order": "none"}, "run_times": {"this_property": ["HSE06 single point with band energies, 2 runs (26 atoms): 12 s (18 k-points, bands at 2 k-points) and 58 s (48 k-points, bands at 4 k-points) on 16 vCPUs.", "HSE06+SOC single point with band energies (26 atoms, 18 k-points, bands at 2 k-points): 4.4 min on 16 vCPUs (Intel Xeon).", "Together these used 90 vCPU-minutes."]}}